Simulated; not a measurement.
{"series": "Selective deposition: CCTBA [dicobalt hexacarbonyl tert-butylacetylene] on a layer of aniline on each surface", "what_changes": "the surface", "about": "These values are gathered from the members' own records, and the series may have further members that aren't given here. A pair of members is compared in the methods that have both. The methods disagree on it if two put it in opposite orders, each by more than any stated margin, and it's otherwise too close to tell if one is within that margin. Signs are counted likewise. A percentage is null where the mean size is within the margin. Agreement between methods doesn't show that they're right.", "quantities": [{"quantity": "the whole precursor's adsorption energy on the full layer, in eV", "methods_and_checks": ["Plane-wave PAW DFT on slabs in the DFT code. Learned potentials proposed the structures, r²SCAN+rVV10 converged them, and any other method is a single point on those. Energies have no zero-point terms. Each member has the fastest of its searched reactions, by transition-state theory at 250 °C and 10 Pa, so the sort can change along the series. A product can fall back until its by-product leaves, or until a further step uses it up, which is assumed to take a second. An H atom that splits off an arriving molecule on a metal is assumed not to return. The layer is one packing in a small periodic cell, on an ideal slab, and a missing molecule repeats in every cell. A real layer has a range of gaps, and boundaries and dirt, and can spread aside to make room. A co-reactant can also change it, as by hydrolysing a silane's remaining ligands. So these numbers don't say whether a real film grows. No barrier in a layer has been checked against a measurement. Forty cases on layers were searched again, from another seed and with twice the effort. In r²SCAN+rVV10, 76 bound states moved by 0.06 eV on average (5% of the binding), and three were lower by 0.2 to 0.9 eV. 126 reactions' tops moved by 0.15 eV (13% of their mean distance from the gas's level): 12 were lower by 0.2 to 1.3 eV, and 14 higher by 0.2 to 1.0. So the fastest rate at 250 °C moved over a hundredfold on 17 of 75 faces. Both searches share their potentials and their rules for sites, and can miss the same path. These are calculated steps on ideal slabs, and no forecast of whether or where a film grows, even where the methods agree. A rule that we built on such steps called 22 of 50 published cases of selective deposition rightly (44%), where always saying “no selectivity” gets 25."], "members": [{"member": "bare Ru(0001)", "r²SCAN+rVV10": -1.17, "rev-vdW-DF2": -0.96, "optB88-vdW": -1.29}]}, {"quantity": "the energy of the fastest reaction's top on the full layer, from the reactants, in eV"}, {"quantity": "the whole precursor's adsorption energy on the layer with one molecule missing, in eV", "methods_and_checks": ["Plane-wave PAW DFT on slabs in the DFT code. Learned potentials proposed the structures, r²SCAN+rVV10 converged them, and any other method is a single point on those. Energies have no zero-point terms. Each member has the fastest of its searched reactions, by transition-state theory at 250 °C and 10 Pa, so the sort can change along the series. A product can fall back until its by-product leaves, or until a further step uses it up, which is assumed to take a second. An H atom that splits off an arriving molecule on a metal is assumed not to return. The layer is one packing in a small periodic cell, on an ideal slab, and a missing molecule repeats in every cell. A real layer has a range of gaps, and boundaries and dirt, and can spread aside to make room. A co-reactant can also change it, as by hydrolysing a silane's remaining ligands. So these numbers don't say whether a real film grows. No barrier in a layer has been checked against a measurement. Forty cases on layers were searched again, from another seed and with twice the effort. In r²SCAN+rVV10, 76 bound states moved by 0.06 eV on average (5% of the binding), and three were lower by 0.2 to 0.9 eV. 126 reactions' tops moved by 0.15 eV (13% of their mean distance from the gas's level): 12 were lower by 0.2 to 1.3 eV, and 14 higher by 0.2 to 1.0. So the fastest rate at 250 °C moved over a hundredfold on 17 of 75 faces. Both searches share their potentials and their rules for sites, and can miss the same path. These are calculated steps on ideal slabs, and no forecast of whether or where a film grows, even where the methods agree. A rule that we built on such steps called 22 of 50 published cases of selective deposition rightly (44%), where always saying “no selectivity” gets 25."], "members": [{"member": "bare Ru(0001)", "r²SCAN+rVV10": -7.54, "rev-vdW-DF2": -6.54, "optB88-vdW": -6.06}]}, {"quantity": "the energy of the fastest reaction's top on the layer with one molecule missing, from the reactants, in eV"}]}